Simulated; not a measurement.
{"formula": "Ca2MgPoO6", "space_group": "P2_1/c", "property": "Bader charges", "method": {"name": "r²SCAN, with Bader's analysis of the density", "program": "our DFT code", "known_error": "In our tests on over 100 crystals, our DFT code's and VASP's mean charges of an element differed by 0.01 e in the median, and by about 0.3 e at most, in perchlorates, where our DFT code's match a calculation with all the electrons."}, "notes": ["A Bader charge is not an oxidation state: in a salt it's usually smaller, and in an alloy it also counts how the atoms share the space.", "Our own script averages the atoms' charges, and gives any maximum of the density on a bond between two like atoms of a non-metal or metalloid to those atoms.", "The values leave out spin–orbit coupling.", "The remaining notes are on the crystal's structure and ground state.", "Nearly all the compounds of Po from which the hull is built are copies of like elements' compounds, so a missing competing phase is likelier than usual."], "caution": "The crystal's structure or ground state is in some doubt; see the notes after the results.", "structure": {"cell": {"a": 5.521, "b": 5.699, "c": 9.601, "beta": 124.64}, "sites": [["Ca", "4e", 0.2322, 0.0551, 0.7477], ["Mg", "2a", 0, 0, 0], ["Po", "2d", 0.5, 0, 0.5], ["O", "4e", 0.1506, 0.1986, 0.4485], ["O", "4e", 0.2482, 0.7066, 0.4429], ["O", "4e", 0.3575, 0.0396, 0.2534]], "relaxed_in": "r²SCAN", "starting_structure": "a guess, made by putting other elements into another crystal's structure, with its cell estimated from like compounds, by learned potentials and a fit to DFT's volumes"}, "values": {"mean_charges_e": {"Ca": 1.61, "Mg": 1.77, "Po": 2.99, "O": -1.33}, "mean_basin_volumes_Å3": {"Ca": 11.7, "Mg": 4.7, "Po": 11.3, "O": 14.2}}, "ground_state": {"method": "r²SCAN", "program": "our DFT code", "energy_above_hull_meV_per_atom": 0, "magnetic_order": "none"}, "notes_on_the_results": {"notes": ["The remaining notes are on the crystal's structure and ground state.", "Spin–orbit coupling narrows the gap in r²SCAN little, if at all. In our tests on such compounds of Pb, Bi or Po, that gap was typically 20 to 30% narrower than HSE06's, which may itself be too wide."]}, "run_times": {"this_property": ["Our DFT code, r²SCAN single point with Bader charges (20 atoms, 150 k-points): 18 s on 16 vCPUs (Intel Xeon)."]}}